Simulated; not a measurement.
{"formula": "La3O4At", "space_group": "P4/mmm", "property": "band gap", "method": {"name": "HSE06, without phonons or spin–orbit coupling, but for the values that name the coupling", "program": "dft", "known_error": "We have no test against measurement on compounds of Po or At, and in our tests on 56 of Tl, Pb or Bi, HSE06 without spin–orbit coupling missed the measured gap by 0.5 eV on average, and was usually too wide."}, "notes": ["The change that spin–orbit coupling makes to the gap is from HSE06 made self-consistent with it.", "In our tests on 16 gaps under 4 eV, HSE06 with the coupling was 0.2 eV narrower than measured on average, and it can be 1 eV narrower in an ionic crystal.", "The remaining notes are on the crystal's structure and ground state.", "Nearly all the compounds of At from which the hull is built are copies of like elements' compounds, so a missing competing phase is likelier than usual.", "Spin–orbit coupling, left out unless a result names it, is strong in At. In our r²SCAN tests it raised four astatides' formation energies by 0.2 eV per At atom, lowered KAtF₄'s by as much, and narrowed the astatides' gaps by up to 0.9 eV."], "values": {"band_gap_eV": 3.84, "gap_type": "indirect", "valence_top_at": "X", "conduction_bottom_at": "Γ", "least_direct_gap_eV": 3.93, "least_direct_gap_at": "Γ", "band_gap_with_spin_orbit_eV": 3.08, "least_direct_gap_with_spin_orbit_eV": 3.12}, "structure": {"cell": {"a": 4.161, "c": 9.948}, "sites": [["La", "1a", 0, 0, 0], ["La", "2h", 0.5, 0.5, 0.2487], ["O", "4i", 0, 0.5, 0.1481], ["At", "1b", 0, 0, 0.5]], "relaxed_in": "r²SCAN", "starting_structure": "a guess, made by putting other elements into another crystal's structure, with its cell estimated from like compounds, by learned potentials and a fit to DFT's volumes"}, "ground_state": {"method": "r²SCAN", "program": "dft", "energy_above_hull_meV_per_atom": 0, "band_gap_eV": 3.35, "band_gap_with_spin_orbit_eV": 2.79, "magnetic_order": "none"}, "run_times": {"this_property": ["HSE06 single point with band energies (8 atoms, 36 k-points, bands at 5 k-points): 18 s on 16 vCPUs (Intel Xeon).", "HSE06 single point (8 atoms, 32 k-points): 11 s on 16 vCPUs (Intel Xeon).", "HSE06+SOC single point (8 atoms, 32 k-points): 2.5 min on 16 vCPUs (Intel Xeon).", "Together these used 47 vCPU-minutes."]}}